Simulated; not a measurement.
{"subject": "Segregation of C to the Σ3 (110) twist boundary of W (bcc)", "series": ["Guests at the Σ3 (110) twist boundary of W (bcc), in which the guest changes", "C at the grain boundaries of W (bcc), in which the boundary changes", "C at the Σ3 (110) twist boundary of bcc metals, in which the host changes"], "method": "Plane-wave PAW r²SCAN, at a cutoff of 390 eV, with no spin–orbit coupling, zero-point energy or entropy. The periodic cell has 156 sites and one guest for every 0.85 nm² of the boundary, 9.5 Å from its images. Its size is fixed, and its second boundary, whose atoms are held, is 15.9 Å away. The learned potential PET-MAD proposed forms at the boundary from 64 starts. r²SCAN relaxed 7 of those forms, mostly the likeliest to be lowest. The perfect crystal, in a cell of 128 sites, was searched likewise. The starts had the guest both on sites and in holes, and an atom that it replaces goes to the perfect crystal. The boundary has more symmetry than the whole cell, so some of the forms that were relaxed may be near copies. Only the lowest of any that match is listed. A guest beside a vacancy wasn't tried, and a large one may lie lower there. Relaxations ran to 0.015 eV/Å, looser than the program's default, on 4 k-points with a Gaussian smearing of 0.25 eV. Each energy is a single point on 25 k-points, at a smearing of 0.15 eV, with a search for lower electronic states, extrapolated to no smearing. In those the program solves a few k-points and interpolates to the rest, which isn't its default, and the search's trials take a coarser mesh. The other cells' meshes are about as dense. The other methods are such single points on r²SCAN's lowest structures, scaled to their own volume of W: PBEsol (390 eV, lengths × 0.9952) and RPBE (390 eV, lengths × 1.0091). Neighbours are an element's atoms up to 1.25 times as far as its nearest. A segregation energy is a form's energy less that of the guest's lowest form in the perfect crystal, so a negative one means that the boundary binds it. Whether the guest would dissolve or precipitate isn't tested.", "known_errors": "In our tests on 14 cases in metals, twice the area moved the lowest segregation energy by 0.04 eV on average (6% of the mean size, and at most 0.20 eV), and the change in the work of separation by 0.05 eV on average (5% of the mean size, and at most 0.39 eV). Harder searches on other potentials found a form over 0.05 eV lower, in the bulk or at the boundary, in none of 40 random cases, and on the faces in 1 of 40.", "lab_check": "This sort missed its lab check, of segregation energies in metals. Differences between guests' enthalpies in one metal were off by 0.43 eV, or 139% of their measured size. The median of three of our higher-energy boundaries stood for a polycrystal. Ours is the lowest site's energy at 0 K, while a measurement is made hot, and averages over many sites.", "clean_boundary": {"method": "r²SCAN", "crystal": "bcc", "sigma": 3, "disorientation_deg": 60.0, "energy_J_m2": 0.885, "excess_volume_A": 0.08, "work_of_separation_J_m2": 6.17, "roomiest_hole_radius_A": 1.96, "roomiest_hole_radius_in_the_bulk_A": 1.77, "repeat_in_coincidence_cells": 1, "found_by": "A search of 3,055 trials on interatomic potentials, ranked by the learned PET-MAD, varied the grains' slide, the boundary's number of atoms and its repeat, at the crystal's composition. r²SCAN relaxed the lowest candidates, and this is the lowest of those that ended soundly, or the simplest that ties with it."}, "in_the_perfect_crystal": [{"form": "interstitial", "r²SCAN": {"nearest_site_of_the_clean_cell_A": 1.58, "guest_to_neighbours_A": {"W": [1.93, 1.93, 2.2, 2.2, 2.2, 2.2]}, "guest_Voronoi_volume_A3": 9.3, "largest_move_of_the_host_A": 0.35, "guest_Bader_charge_e": -1.72}}, {"form": "in place of W", "r²SCAN": {"site_without_the_guest": {"neighbours": "14 W at a mean 2.92 Å", "Voronoi_volume_A3": 15.9}, "guest_off_that_site_A": 1.31, "guest_to_neighbours_A": {"W": [2.12, 2.14, 2.14, 2.14, 2.14]}, "guest_Voronoi_volume_A3": 13.2, "largest_move_of_the_host_A": 0.26, "guest_Bader_charge_e": -1.48, "above_the_lowest_eV": 1.44}}], "at_the_boundary": [{"form": "interstitial, on the plane", "r²SCAN": {"nearest_site_of_the_clean_cell_A": 1.87, "guest_to_neighbours_A": {"W": [2.04, 2.04, 2.06, 2.06, 2.23, 2.24]}, "guest_Voronoi_volume_A3": 9.4, "largest_move_of_the_host_A": 0.17, "guest_Bader_charge_e": -1.72, "segregation_energy_eV": -1.61}}, {"form": "interstitial, 1.1 Å from the plane", "r²SCAN": {"nearest_site_of_the_clean_cell_A": 1.58, "guest_to_neighbours_A": {"W": [1.97, 1.97, 2.17, 2.17, 2.21, 2.23]}, "guest_Voronoi_volume_A3": 9.5, "largest_move_of_the_host_A": 0.4, "guest_Bader_charge_e": -1.74, "segregation_energy_eV": -1.03}}, {"form": "interstitial, 1.2 Å from the plane", "r²SCAN": {"nearest_site_of_the_clean_cell_A": 1.58, "guest_to_neighbours_A": {"W": [1.96, 1.96, 2.17, 2.18, 2.21, 2.23]}, "guest_Voronoi_volume_A3": 9.5, "largest_move_of_the_host_A": 0.39, "guest_Bader_charge_e": -1.74, "segregation_energy_eV": -1.02}}, {"form": "interstitial, on the plane", "r²SCAN": {"nearest_site_of_the_clean_cell_A": 1.58, "guest_to_neighbours_A": {"W": [1.96, 1.97, 2.14, 2.17, 2.22, 2.29]}, "guest_Voronoi_volume_A3": 9.6, "largest_move_of_the_host_A": 0.41, "guest_Bader_charge_e": -1.69, "segregation_energy_eV": -0.87}}, {"form": "interstitial, 2.1 Å from the plane", "r²SCAN": {"nearest_site_of_the_clean_cell_A": 1.44, "guest_to_neighbours_A": {"W": [1.95, 1.97, 2.16, 2.19, 2.2, 2.2]}, "guest_Voronoi_volume_A3": 9.4, "largest_move_of_the_host_A": 0.54, "guest_Bader_charge_e": -1.74, "segregation_energy_eV": -0.81}}], "lowest_form": {"segregation_energy_eV": {"r²SCAN": -1.61, "PBEsol": -1.57, "RPBE": -1.47}, "agreement": "The methods agree on the sign. In r²SCAN, PBEsol and RPBE the boundary binds the guest. They span 0.14 eV, or 9% of the largest."}, "cohesion": {"method": "The cell is parted at the weakest cut that was found for the clean boundary (others may be as weak) by 13 Å of vacuum, with a dipole correction, and relaxed. The change in the work of separation is the guest's energy on the faces less that in its lowest form at the boundary (Rice and Wang's measure), so a positive one strengthens it and a negative one embrittles it. This is ideal brittle parting, with no plasticity, and it matters only as far as the guest gathers there. r²SCAN relaxed 2 of the potential's forms on the faces.", "lab_check": "This sort passed its lab check, of the sign of a guest's effect on cohesion in metals. Most of those measurements are loose, and the size of the change is unchecked.", "with_the_guest_in_its_lowest_form_on_or_just_under_either_face": {"form": "added, 1.1 Å beyond the outermost plane of a face", "r²SCAN": {"guest_to_neighbours_A": {"W": [1.99, 1.99, 2.42, 2.43]}, "largest_move_of_the_host_A": 0.11, "guest_Bader_charge_e": -1.31, "change_in_work_function_eV": 0.14, "segregation_energy_eV": -2.4}, "change_in_work_of_separation_eV_per_guest": {"r²SCAN": -0.79, "PBEsol": -0.6, "RPBE": -0.72}, "at_this_coverage": {"r²SCAN": {"J_m2": -0.15, "percent_of_the_clean_work": -2.4}}, "agreement": "The methods agree on the sign. In r²SCAN, PBEsol and RPBE it lowers the work of separation of the boundary. They span 0.19 eV, or 24% of the largest."}, "with_the_guest_left_where_that_cut_finds_it": {"form": "added, 0.5 Å beyond the outermost plane of a face", "r²SCAN": {"guest_to_neighbours_A": {"W": [1.99, 1.99, 2.21, 2.21]}, "largest_move_of_the_host_A": 0.36, "guest_Bader_charge_e": -1.53, "change_in_work_function_eV": 0.05, "segregation_energy_eV": -2.38}, "change_in_work_of_separation_eV_per_guest": {"r²SCAN": -0.76, "PBEsol": -0.62, "RPBE": -0.73}, "at_this_coverage": {"r²SCAN": {"J_m2": -0.14, "percent_of_the_clean_work": -2.3}}, "agreement": "The methods agree on the sign. In r²SCAN, PBEsol and RPBE it lowers the work of this parting, which isn't the easiest. They span 0.14 eV, or 18% of the largest."}}, "structure": {"about": "The lowest form at the boundary, relaxed in r²SCAN, in Å, from the guest outwards. The boundary is normal to z.", "cell": [[7.762, 5.489, 0.0], [-7.762, 5.489, 0.0], [3.881, 0.0, 29.292]], "atoms": "C 0.00 0.00 0.00; W -0.73 -1.39 -1.29; W 0.73 -1.40 1.29; W -0.69 1.49 -1.24; W 0.69 1.49 1.24; W -1.91 -0.32 1.11; W 1.91 -0.32 -1.11; W 1.94 2.44 -1.12; W -1.94 2.44 1.13; W -3.24 0.58 -1.21; W 3.25 0.57 1.21; W -0.63 0.56 3.43; W 0.63 0.56 -3.43; W 1.93 -3.09 -1.12; W -1.92 -3.09 1.13; W -1.96 -0.35 -3.44; W 1.96 -0.35 3.44; W -3.25 -2.19 -1.20; W 3.25 -2.19 1.20; W -0.64 -2.19 3.42; W 0.64 -2.19 -3.42; W -0.66 -4.06 -1.20; W 0.66 -4.06 1.20; W 0.66 4.22 1.20; W -0.66 4.22 -1.20; W -1.97 2.41 -3.45; W 1.97 2.41 3.45; W -4.52 0.57 1.20; W 4.52 0.58 -1.20; W -0.63 3.31 3.41; W 0.63 3.31 -3.41; W -3.21 -1.26 3.41; W 3.21 -1.26 -3.41; W -3.21 1.47 3.41; W 3.21 1.47 -3.41; W -1.96 -3.11 -3.45; W 1.97 -3.11 3.45; W -4.52 -2.16 1.20; W 4.53 -2.16 -1.20; W -4.55 -1.27 -3.42; W 4.55 -1.27 3.42; W -0.66 -1.27 -5.66; W 0.66 -1.27 5.66; W -4.55 1.48 -3.41; W 4.55 1.48 3.41; W -0.66 1.48 -5.66; W 0.66 1.48 5.66; W -5.83 -0.35 -1.12; W 5.83 -0.35 1.12; W 1.93 -0.35 -5.65; W -1.93 -0.35 5.65; W 1.93 2.39 -5.65; W -1.92 2.39 5.65; W -3.25 0.57 -5.66; W 3.25 0.56 5.66; W 1.93 -3.10 -5.65; W -1.93 -3.10 5.65; W -5.80 -0.35 3.43; W 5.81 -0.35 -3.43; W -3.25 -2.18 -5.65; W 3.25 -2.18 5.66; W -0.66 -4.02 -5.66; W 0.66 -4.02 5.66; W -0.66 4.22 -5.66; W 0.66 4.22 5.66; W 4.51 0.56 -5.65; W -4.51 0.56 5.66; W -3.25 3.31 -5.66; W 3.25 3.31 5.66; W -7.12 0.56 -3.42; W 7.13 0.56 3.42; W 0.64 0.56 -7.89; W -0.63 0.56 7.90; W -5.83 -0.35 -5.65; W 5.84 -0.35 5.65; W -1.95 -0.35 -7.89; W 1.95 -0.36 7.90; W 0.64 -2.19 -7.89; W -0.63 -2.18 7.90; W -1.95 2.39 -7.89; W 1.95 2.39 7.90; W 0.64 3.30 -7.89; W -0.63 3.31 7.90; W 3.22 -1.27 -7.89; W -3.22 -1.27 7.90; W 3.22 1.48 -7.89; W -3.22 1.47 7.89; W -1.95 -3.10 -7.89; W 1.95 -3.10 7.90; W -4.54 -1.27 -7.89; W 4.54 -1.27 7.90; W -4.54 1.48 -7.89; W 4.54 1.47 7.90; W 5.81 -0.35 -7.89; W -5.81 -0.36 7.90; W -0.65 -1.27 -10.12; W 0.66 -1.27 10.13; W -0.65 1.47 -10.12; W 0.66 1.47 10.13; W -1.93 -0.36 10.12; W 1.94 -0.36 -10.13; W -1.93 2.39 10.12; W 1.94 2.39 -10.13; W -7.12 0.56 -7.89; W -3.24 0.56 -10.13; W 7.13 0.56 7.90; W 3.24 0.56 10.13; W -1.93 -3.10 10.12; W 1.93 -3.10 -10.13; W -3.24 -2.18 -10.13; W 3.24 -2.19 10.13; W -0.65 -4.02 -10.13; W 0.66 -4.02 10.13; W -0.65 4.22 -10.13; W 0.66 4.22 10.13; W 4.52 0.56 -10.13; W -4.52 0.56 10.13; W -3.24 3.31 -10.13; W 3.24 3.30 10.13; W 5.83 -0.36 10.12; W -5.83 -0.36 -10.13; W -0.65 0.57 12.34; W 0.65 0.56 -12.36; W -1.94 -0.36 -12.34; W -0.65 -2.18 12.34; W 1.94 -0.36 12.41; W 0.65 -2.19 -12.36; W -1.94 2.39 -12.34; W 1.94 2.39 12.41; W -0.65 3.31 12.34; W 0.65 3.30 -12.36; W -3.22 -1.28 12.34; W -3.22 1.46 12.34; W 3.23 -1.27 -12.36; W 3.23 1.47 -12.36; W -1.94 -3.10 -12.34; W 1.94 -3.10 12.41; W 4.54 -1.28 12.34; W -4.53 -1.27 -12.36; W 4.54 1.46 12.34; W -4.53 1.47 -12.36; W -1.94 5.13 -12.34; W 1.94 5.13 12.41; W 7.11 0.57 12.34; W -7.11 0.56 -12.36; W -0.65 -1.29 -14.57; W -0.65 1.46 -14.57; W 1.94 -0.36 -14.64; W -3.22 0.57 -14.57; W 1.94 2.39 -14.64; W -3.22 -2.18 -14.57; W -0.65 -4.03 -14.57; W -0.65 4.20 -14.57; W 4.54 0.57 -14.57; W -3.22 3.31 -14.57; W -5.82 -0.36 -14.64; W -5.82 2.39 -14.64"}, "run_times": ["relaxations with the learned potential PET-MAD, which propose the guest's sites, 4 runs (128 to 156 atoms): 58 to 191 s each on 16 vCPUs (AMD EPYC, Intel Xeon).", "r²SCAN relaxation, 13 runs (128 to 157 atoms): 101 to 1,095 s each on 8 vCPUs (AMD EPYC, Intel Xeon, Intel Xeon 6975P-C).", "r²SCAN single point, with a search for lower electronic states, in the DFT code, 2 runs (128 to 156 atoms): 259 to 1,494 s each on 16 vCPUs (AMD EPYC, Intel Xeon).", "r²SCAN single point, with a search for lower electronic states, in the DFT code, 2 runs (128 to 129 atoms): 32 to 33 s each on one H200.", "PBEsol stresses of the perfect crystal, for its lattice, in the DFT code (1 atoms): 4 s on 16 vCPUs (AMD EPYC).", "PBEsol single point, with a search for lower electronic states, in the DFT code, 6 runs (129 to 157 atoms): 13 to 47 s each on one H100.", "PBEsol single point, with a search for lower electronic states, in the DFT code (128 atoms): 15 s on one H200.", "RPBE stresses of the perfect crystal, for its lattice, in the DFT code (1 atoms): 5 s on 16 vCPUs (AMD EPYC).", "RPBE single point, with a search for lower electronic states, in the DFT code, 2 runs (128 to 129 atoms): 14 to 19 s each on one H200.", "r²SCAN single point, with a search for lower electronic states, in the DFT code, 9 runs (156 to 157 atoms): 51 to 84 s each on one H100.", "RPBE single point, with a search for lower electronic states, in the DFT code, 5 runs (156 to 157 atoms): 29 to 43 s each on one H100.", "r²SCAN relaxation (156 atoms): 15 s on one H100.", "r²SCAN relaxation, 3 runs (156 to 157 atoms): 325 to 507 s each on 16 vCPUs (AMD EPYC 9755, Intel Xeon)."]}